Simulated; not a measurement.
{"subject": "Diffusion of Ta in place of Si, with one Si vacancy, along the (112)[1-10] symmetric tilt boundary of MoSi2 (C11b)", "series": ["Vacancies, alone or with a guest, diffusing along the (112)[1-10] symmetric tilt boundary of MoSi2 (C11b), in which the moving element changes", "Diffusion of Ta in place of Si, with one Si vacancy, along grain boundaries of MoSi2 (C11b), in which the boundary changes"], "method": "Plane-wave PAW r²SCAN, at a cutoff of 450 eV, with no spin–orbit coupling, zero-point energy, tunnelling or entropy. The periodic cell has 168 sites and one defect, 9.1 Å from its images. Its size is fixed, as are the atoms at its second boundary, 14.1 Å away. The perfect crystal's cell has 81 sites, and meshes that are about as dense. A learned potential proposed the defect's forms and the hops between them, some of several atoms at once, within about 4.5 Å of the boundary. An optimiser of ours then relaxed on r²SCAN's forces the forms that might be lowest, and the forms and saddles of the lowest routes, aiming at 0.03 eV/Å, on 5 k-points and with a Gaussian smearing of 0.25 eV. Those runs had no spin. It passed by those of the host's hops that the potential, corrected by the case's DFT results, put about 0.3 eV or more under their route's top. For some lesser hop it found only a path that stays under the route's top, and no saddle. Hops in which atoms pass from site to site in a ring round the cell, or that take an antisite about half its width from the rest of the defect, were left out. Each relaxed hop was traced from end to end, in steps that move no atom by more than about 1 Å, so a short one may have no points but its ends and its top. No frequencies were calculated. Each energy is a single point on 24 k-points, with a search for lower electronic states, extrapolated from a smearing of 0.15 eV. There the program solves a few k-points and interpolates to the rest, and the search's trials take a coarser mesh. The other methods are such single points on r²SCAN's deciding structures, on 24 k-points, scaled to their own volume of MoSi2: PBEsol (300 eV, lengths × 0.9978) and RPBE (300 eV, lengths × 1.0101). Lengths, charges and moments are r²SCAN's. A route is a chain of hops that carries Ta on without end, at least partly along the named direction, and its migration barrier is its highest point over that defect's lowest form. A guest and its vacancy or extra atom travel together, within about half the cell's width, so routes on which they part are left out. Of the host's atoms only Si was sent from site to site, so forms and routes with antisites weren't sought, though any that turned up count. They could raise or lower the barrier. Each migration barrier counts from the lowest state in its own cell, so where the boundary binds the mover it can have a higher one than the crystal and still carry more.", "known_errors": "In random cases without a gap, a second search, twice as hard and on another potential, changed the easiest direction's value by 0.03 eV on average (2% of the mean value), and by over 0.1 eV in 4 of 32, and the other direction's by 0.02 eV on average (1% of the mean value), and by over 0.1 eV in 3 of 32. In tests, mostly of metals' grain boundaries, a new search in a cell of about twice the area changed the easiest direction's value by 0.15 eV on average (8% of the mean value), and by over 0.1 eV in 7 of 12, and the other direction's by 0.13 eV on average (6% of the mean value), and by over 0.1 eV in 3 of 11. One ordered boundary or interface at 0 K isn't a real one, which is more disordered and has many routes. In MoSi2 and WSi2 a defect's energy can converge slowly with the cell's size. So a weak binding's sign may differ at a lower coverage. For Si sites at this twin the two cells' errors mostly cancel, so the perfect crystal's usual cell is kept. ", "lab_check": "Too few measurements could be compared to pass or fail our migration barriers in conducting compounds. The mean error of r²SCAN was 1.56 eV for 3 loosely measured activation energies of guests in films of TiN (205% of their size, with all of ours too high). Such measurements disagree widely, and a film may have open gaps between its grains.", "clean_boundary": {"method": "r²SCAN", "crystal": "C11b", "disorientation_deg": 60.05, "energy_J_m2": 1.623, "excess_volume_A": 0.39, "work_of_separation_J_m2": 3.45, "roomiest_hole_radius_A": 2.3, "roomiest_hole_radius_in_the_bulk_A": 1.73, "repeat_in_coincidence_cells": 1, "found_by": "A search of 1,605 trials on interatomic potentials, ranked by the learned PET-MAD, varied the grains' slide, the boundary's number of atoms and its repeat, at the crystal's composition. r²SCAN relaxed the lowest candidates, and this is the lowest of those that ended soundly, or the simplest that ties with it."}, "in_the_perfect_crystal": [{"defect": "Ta in place of Si, with one Si vacancy", "searched": {"PET-MAD": {"starts": 42, "forms": 11, "paths": 15}, "r²SCAN": {"forms": 2, "paths": 2}}, "forms": [{"form": "A", "Ta": {"neighbours_A": {"Mo": [2.51, 2.58, 2.82, 2.82, 3.24], "Si": [2.62, 2.62, 2.75, 2.75, 2.86, 3.0]}, "next_atom_beyond_those_A": 3.65, "Voronoi_volume_A3": 16.4, "from_the_nearest_Si_site_A": 0.65, "Bader_charge_e": 1.06}, "emptiest_Si_site_before_it_was_emptied": {"neighbours_A": {"Si": [2.58, 2.63, 2.63, 2.63, 2.63, 3.2, 3.2, 3.2, 3.2], "Mo": [2.6, 2.6, 2.6, 2.6, 2.62]}, "next_atom_beyond_those_A": 4.11, "Voronoi_volume_A3": 13.4}, "nearest_atom_to_that_site_now_A": 1.98, "Ta_to_that_A": 1.98, "over_the_lowest_form_eV": {"r²SCAN": 0.0}}, {"form": "B", "Ta": {"neighbours_A": {"Mo": [2.64, 2.65, 2.66, 2.69, 2.69], "Si": [2.65, 2.65, 2.66, 2.7, 2.7, 3.18, 3.18, 3.3]}, "next_atom_beyond_those_A": 4.05, "Voronoi_volume_A3": 14.3, "from_the_nearest_Si_site_A": 0.06, "Bader_charge_e": 0.95}, "emptiest_Si_site_before_it_was_emptied": {"neighbours_A": {"Si": [2.58, 2.63, 2.63, 2.63, 2.63, 3.2, 3.2, 3.2, 3.2], "Mo": [2.6, 2.6, 2.6, 2.6, 2.62]}, "next_atom_beyond_those_A": 4.11, "Voronoi_volume_A3": 13.4}, "nearest_atom_to_that_site_now_A": 2.48, "Ta_to_that_A": 3.16, "over_the_lowest_form_eV": {"r²SCAN": 0.96}}], "main_hops": [{"hop": 1, "between_forms": ["A", "A"], "atoms_that_move_A": [["Ta", 1.34]], "Ta_at_the_top": {"neighbours_A": {"Mo": [2.49, 2.49], "Si": [2.64, 2.64, 2.64, 2.64]}, "next_atom_beyond_those_A": 3.18, "Voronoi_volume_A3": 17.0, "Bader_charge_e": 1.05}, "top_over_its_two_ends_eV": {"r²SCAN": [0.4, 0.4]}, "top_over_the_lowest_form_eV": {"r²SCAN": 0.4}}, {"hop": 2, "between_forms": ["A", "B"], "atoms_that_move_A": [["Si", 2.42]], "Si_at_the_top": {"neighbours_A": {"Mo": [2.38, 2.47, 2.72], "Si": [2.4, 2.5, 2.92], "Ta": [2.71]}, "next_atom_beyond_those_A": 3.08, "Voronoi_volume_A3": 16.3, "Bader_charge_e": -0.08}, "top_over_its_two_ends_eV": {"r²SCAN": [1.23, 0.26]}, "top_over_the_lowest_form_eV": {"r²SCAN": 1.23}}], "lowest_route_in_any_direction": {"hops_in_a_repeat": 10, "repeat_A": 4.53, "highest_hop": 2, "migration_barrier_eV": {"r²SCAN": 1.23, "PBEsol": 1.24, "RPBE": 1.15}}}], "at_the_boundary": [{"defect": "Ta in place of Si, with one Si vacancy", "searched": {"PET-MAD": {"starts": 96, "forms": 75, "paths": 155}, "r²SCAN": {"forms": 34, "paths": 26, "further_tops_looked_at": 16}}, "forms": [{"form": "A", "Ta": {"height_A": 0.0, "neighbours_A": {"Si": [2.72, 2.72, 2.72, 2.72, 3.15, 3.38, 3.38], "Mo": [2.79, 2.79, 2.87, 2.87]}, "next_atom_beyond_those_A": 3.41, "Voronoi_volume_A3": 18.0, "from_the_nearest_Si_site_A": 1.21, "Bader_charge_e": 1.08}, "emptiest_Si_site_before_it_was_emptied": {"height_A": 1.13, "neighbours_A": {"Si": [2.26, 2.43, 2.61, 2.61, 2.98, 2.98], "Mo": [2.44, 2.56, 2.73, 2.73]}, "next_atom_beyond_those_A": 3.59, "Voronoi_volume_A3": 13.9}, "nearest_atom_to_that_site_now_A": 1.33, "Ta_to_that_A": 5.09, "host_atoms_well_off_their_sites": 2, "over_the_lowest_form_eV": {"r²SCAN": 0.0}}, {"form": "B", "Ta": {"height_A": 0.0, "neighbours_A": {"Si": [2.63, 2.72, 2.72, 2.74, 2.74], "Mo": [2.73, 2.74, 2.87, 2.87]}, "next_atom_beyond_those_A": 3.43, "Voronoi_volume_A3": 17.5, "from_the_nearest_Si_site_A": 1.32, "Bader_charge_e": 1.09}, "emptiest_Si_site_before_it_was_emptied": {"height_A": 1.13, "neighbours_A": {"Si": [2.26, 2.43, 2.61, 2.61, 2.98, 2.98], "Mo": [2.44, 2.56, 2.73, 2.73]}, "next_atom_beyond_those_A": 3.59, "Voronoi_volume_A3": 13.9}, "nearest_atom_to_that_site_now_A": 1.85, "Ta_to_that_A": 4.71, "host_atoms_well_off_their_sites": 1, "over_the_lowest_form_eV": {"r²SCAN": 1.08}}, {"form": "C", "Ta": {"height_A": 1.07, "neighbours_A": {"Si": [2.48, 2.63, 2.65, 2.67, 2.88], "Mo": [2.48, 2.61]}, "next_atom_beyond_those_A": 3.14, "Voronoi_volume_A3": 16.7, "from_the_nearest_Si_site_A": 1.16, "Bader_charge_e": 0.88}, "emptiest_Si_site_before_it_was_emptied": {"height_A": 1.13, "neighbours_A": {"Si": [2.26, 2.43, 2.61, 2.61, 2.98, 2.98], "Mo": [2.44, 2.56, 2.73, 2.73]}, "next_atom_beyond_those_A": 3.59, "Voronoi_volume_A3": 13.9}, "nearest_atom_to_that_site_now_A": 1.64, "Ta_to_that_A": 3.63, "host_atoms_well_off_their_sites": 1, "over_the_lowest_form_eV": {"r²SCAN": 2.5}}, {"form": "D", "Ta": {"height_A": 1.22, "neighbours_A": {"Si": [2.43, 2.48, 2.69, 2.69, 2.89, 2.89], "Mo": [2.48, 2.62, 2.81, 2.81]}, "next_atom_beyond_those_A": 3.72, "Voronoi_volume_A3": 14.8, "from_the_nearest_Si_site_A": 0.13, "Bader_charge_e": 0.78}, "emptiest_Si_site_before_it_was_emptied": {"height_A": 1.13, "neighbours_A": {"Si": [2.26, 2.43, 2.61, 2.61, 2.98, 2.98], "Mo": [2.44, 2.56, 2.73, 2.73]}, "next_atom_beyond_those_A": 3.59, "Voronoi_volume_A3": 13.9}, "nearest_atom_to_that_site_now_A": 1.63, "Ta_to_that_A": 5.02, "over_the_lowest_form_eV": {"r²SCAN": 2.92}}, {"form": "E", "Ta": {"height_A": 0.36, "neighbours_A": {"Si": [2.51], "Mo": [2.59, 2.62, 2.62]}, "next_atom_beyond_those_A": 2.94, "Voronoi_volume_A3": 17.4, "from_the_nearest_Si_site_A": 0.83, "Bader_charge_e": 0.91}, "emptiest_Si_site_before_it_was_emptied": {"height_A": 1.13, "neighbours_A": {"Si": [2.26, 2.43, 2.61, 2.61, 2.98, 2.98], "Mo": [2.44, 2.56, 2.73, 2.73]}, "next_atom_beyond_those_A": 3.59, "Voronoi_volume_A3": 13.9}, "nearest_atom_to_that_site_now_A": 1.76, "Ta_to_that_A": 4.27, "host_atoms_well_off_their_sites": 1, "over_the_lowest_form_eV": {"r²SCAN": 3.08}}], "main_hops": [{"hop": 1, "between_forms": ["one that isn't listed", "one that isn't listed"], "atoms_that_move_A": [["Si", 2.33]], "Si_at_the_top": {"height_A": 2.1, "neighbours_A": {"Mo": [2.39, 2.4, 2.47, 2.47]}, "next_atom_beyond_those_A": 3.13, "Voronoi_volume_A3": 18.0, "Bader_charge_e": -0.09}, "top_over_the_lowest_form_eV": {"r²SCAN": 3.16}}, {"hop": 2, "between_forms": ["B", "C"], "atoms_that_move_A": [["Si", 2.01], ["Si", 1.51], ["Ta", 1.44]], "Ta_at_the_top": {"height_A": 1.07, "neighbours_A": {"Mo": [2.47, 2.67], "Si": [2.5, 2.65, 2.67, 2.67, 2.76]}, "next_atom_beyond_those_A": 3.09, "Voronoi_volume_A3": 17.0, "Bader_charge_e": 0.98}, "top_over_its_two_ends_eV": {"r²SCAN": [2.09, 0.68]}, "top_over_the_lowest_form_eV": {"r²SCAN": 3.18}}, {"hop": 3, "between_forms": ["D", "E"], "atoms_that_move_A": [["Si", 2.48], ["Ta", 1.6]], "Ta_at_the_top": {"height_A": 1.23, "neighbours_A": {"Si": [2.35, 2.49, 2.61, 2.66, 3.01, 3.04], "Mo": [2.41, 2.62, 2.76, 3.01]}, "next_atom_beyond_those_A": 3.59, "Voronoi_volume_A3": 14.8, "Bader_charge_e": 0.64}, "top_over_its_two_ends_eV": {"r²SCAN": [1.69, 1.53]}, "top_over_the_lowest_form_eV": {"r²SCAN": 4.61}}], "lowest_route_along_[1-10]": {"hops_in_a_repeat": 13, "repeat_A": {"[1-10]": 4.53, "[11-1]": 0.0}, "highest_hop": 2, "migration_barrier_eV": {"r²SCAN": 3.18, "PBEsol": 3.23, "RPBE": 2.93}}, "lowest_route_along_[11-1]": {"hops_in_a_repeat": 8, "repeat_A": {"[1-10]": 0.0, "[11-1]": 4.52}, "highest_hop": 3, "migration_barrier_eV": {"r²SCAN": 4.61, "PBEsol": 4.57, "RPBE": 4.33}}}], "result": {"in the perfect crystal": {"migration_barrier_eV": {"r²SCAN": 1.23, "PBEsol": 1.24, "RPBE": 1.15}}, "along [1-10]": {"migration_barrier_eV": {"r²SCAN": 3.18, "PBEsol": 3.23, "RPBE": 2.93}}, "along [11-1]": {"migration_barrier_eV": {"r²SCAN": 4.61, "PBEsol": 4.57, "RPBE": 4.33}}, "segregation_energy_eV_negative_if_bound": {"r²SCAN": -3.01, "PBEsol": -3.2, "RPBE": -2.85}, "easiest_top_over_the_lowest_state_in_the_perfect_crystal_eV": {"r²SCAN": 0.16, "PBEsol": 0.03, "RPBE": 0.08}, "easiest_direction_less_the_perfect_crystal_eV": {"r²SCAN": 1.95, "PBEsol": 1.99, "RPBE": 1.78}, "agreement": "The methods agree on the sign. In r²SCAN, PBEsol and RPBE the migration barrier is higher along the boundary. They span 0.21 eV, or 11% of the largest.", "with_the_segregation_energy_counted": {"about": "That difference plus the segregation energy is the change in the activation energy of the flux that this defect carries, while it's dilute and in equilibrium with the perfect crystal. A strongly bound one soon fills its sites, and then gains less. Another defect may carry more.", "easiest_direction_less_the_perfect_crystal_eV": {"r²SCAN": -1.07, "PBEsol": -1.21, "RPBE": -1.08}, "agreement": "The methods agree on the sign. In r²SCAN, PBEsol and RPBE that flux has a lower activation energy along the boundary. They span 0.14 eV, or 12% of the largest."}, "log10_rates": {"about": "The common logarithm of (kT/h) exp(−E/kT), per second, with that migration barrier as E. The prefactor is assumed, and entropies and correlation are left out, so it may be off by a few powers of ten. It's for a defect that is already there.", "at_100_C": {"easiest direction": {"r²SCAN": -30.1, "PBEsol": -30.7, "RPBE": -26.7, "spread": 4.0}, "perfect crystal": {"r²SCAN": -3.7, "PBEsol": -3.9, "RPBE": -2.6, "spread": 1.3}}, "at_400_C": {"easiest direction": {"r²SCAN": -10.7, "PBEsol": -11.0, "RPBE": -8.8, "spread": 2.2}, "perfect crystal": {"r²SCAN": 3.9, "PBEsol": 3.9, "RPBE": 4.5, "spread": 0.6}}}}, "structures": {"of": "Ta in place of Si, with one Si vacancy, at the boundary, relaxed in r²SCAN", "cell_A": [[9.056, 0.0, 0.0], [4.528, 9.0347, 0.0], [0.0, 0.0, 28.2001]], "boundary_at_z_A": 14.1, "symbols": "Mo Mo Mo Mo Si Si Si Si Si Si Si Si Si Si Si Si Si Si Si Si Mo Mo Mo Mo Mo Mo Mo Mo Mo Mo Mo Mo Mo Mo Mo Mo Mo Mo Mo Mo Mo Mo Mo Mo Mo Mo Mo Mo Mo Mo Mo Mo Mo Mo Mo Mo Mo Mo Mo Mo Mo Mo Mo Mo Mo Mo Mo Mo Mo Mo Mo Mo Si Si Si Si Si Si Si Si Si Si Si Si Si Si Si Si Si Si Si Si Si Si Si Si Si Si Si Si Si Si Si Si Si Si Si Si Si Si Si Si Si Si Si Si Si Si Si Si Si Si Si Si Si Si Si Si Si Si Si Si Si Si Si Si Si Si Si Si Si Si Si Si Si Si Si Si Si Si Si Si Si Si Si Si Si Si Si Si Si Si Si Si Si Si Ta", "lowest_form_A": [[1.13, 0.52, 0.0], [5.66, 0.52, 0.0], [5.66, 5.03, 0.0], [10.19, 5.03, 0.0], [3.4, 4.01, 1.13], [1.13, 2.73, 1.34], [1.13, 2.73, 26.86], [3.4, 4.01, 27.07], [7.92, 4.01, 1.13], [5.66, 2.73, 1.34], [5.66, 2.73, 26.86], [7.92, 4.01, 27.07], [7.92, 8.53, 1.13], [5.66, 7.25, 1.34], [5.66, 7.25, 26.86], [7.92, 8.53, 27.07], [12.45, 8.53, 1.13], [10.19, 7.25, 1.34], [10.19, 7.25, 26.86], [12.45, 8.53, 27.07], [3.4, 1.69, 2.21], [1.13, 2.82, 4.1], [3.4, 3.95, 6.1], [1.13, 0.56, 8.04], [3.4, 1.69, 10.02], [1.13, 2.8, 11.91], [3.23, 3.88, 14.1], [1.13, 2.8, 16.29], [3.4, 1.69, 18.18], [1.13, 0.56, 20.16], [3.4, 3.95, 22.1], [1.13, 2.82, 24.1], [3.4, 1.69, 25.99], [7.92, 1.69, 2.21], [5.66, 2.82, 4.1], [7.92, 3.95, 6.1], [5.66, 0.56, 8.02], [7.92, 1.69, 10.02], [5.66, 2.78, 11.95], [8.09, 3.88, 14.1], [5.66, 2.78, 16.25], [7.92, 1.69, 18.18], [5.66, 0.56, 20.18], [7.92, 3.95, 22.1], [5.66, 2.82, 24.1], [7.92, 1.69, 25.99], [7.92, 6.21, 2.21], [5.66, 7.34, 4.1], [7.92, 8.47, 6.1], [5.66, 5.08, 8.06], [7.92, 6.2, 10.03], [5.66, 7.4, 11.88], [7.98, 8.44, 14.1], [5.66, 7.4, 16.32], [7.92, 6.2, 18.17], [5.66, 5.08, 20.14], [7.92, 8.47, 22.1], [5.66, 7.34, 24.1], [7.92, 6.21, 25.99], [12.45, 6.21, 2.21], [10.19, 7.34, 4.1], [12.45, 8.47, 6.1], [10.19, 5.07, 8.02], [12.45, 6.2, 10.03], [10.19, 7.3, 11.89], [12.39, 8.44, 14.1], [10.19, 7.3, 16.31], [12.45, 6.2, 18.17], [10.19, 5.07, 20.18], [12.45, 8.47, 22.1], [10.19, 7.34, 24.1], [12.45, 6.21, 25.99], [1.13, 0.56, 2.76], [3.4, 3.96, 3.57], [3.4, 1.7, 4.76], [1.13, 0.55, 5.44], [1.13, 2.83, 6.73], [3.4, 1.68, 7.42], [3.4, 3.96, 8.73], [1.13, 2.78, 9.36], [1.13, 0.58, 10.74], [3.43, 3.94, 11.41], [3.35, 1.68, 12.7], [5.66, 6.83, 14.1], [3.35, 1.68, 15.5], [3.43, 3.94, 16.79], [1.13, 0.58, 17.46], [1.13, 2.78, 18.84], [3.4, 3.96, 19.47], [3.4, 1.68, 20.78], [1.13, 2.83, 21.47], [1.13, 0.55, 22.76], [3.4, 1.7, 23.44], [3.4, 3.96, 24.63], [1.13, 0.56, 25.44], [5.66, 0.56, 2.76], [7.92, 3.96, 3.57], [7.92, 1.7, 4.76], [5.66, 0.55, 5.43], [5.66, 2.83, 6.73], [7.92, 1.68, 7.42], [7.92, 3.96, 8.73], [5.66, 2.84, 9.41], [5.66, 0.56, 10.57], [7.89, 3.94, 11.41], [7.97, 1.68, 12.7], [5.66, 0.46, 12.97], [5.66, 0.46, 15.23], [7.97, 1.68, 15.5], [7.89, 3.94, 16.79], [5.66, 0.56, 17.63], [5.66, 2.84, 18.79], [7.92, 3.96, 19.47], [7.92, 1.68, 20.78], [5.66, 2.83, 21.47], [5.66, 0.55, 22.77], [7.92, 1.7, 23.44], [7.92, 3.96, 24.63], [5.66, 0.56, 25.44], [5.66, 5.08, 2.76], [7.92, 8.47, 3.57], [7.92, 6.22, 4.76], [5.66, 5.07, 5.44], [5.66, 7.34, 6.72], [7.92, 6.2, 7.42], [7.92, 8.48, 8.73], [5.66, 7.31, 9.34], [5.66, 5.12, 10.77], [7.91, 8.46, 11.38], [7.94, 6.21, 12.74], [5.66, 4.32, 14.1], [7.94, 6.21, 15.46], [7.91, 8.46, 16.82], [5.66, 5.12, 17.43], [5.66, 7.31, 18.86], [7.92, 8.48, 19.47], [7.92, 6.2, 20.78], [5.66, 7.34, 21.48], [5.66, 5.07, 22.76], [7.92, 6.22, 23.44], [7.92, 8.47, 24.63], [5.66, 5.08, 25.44], [10.19, 5.08, 2.76], [12.45, 8.47, 3.57], [12.45, 6.22, 4.76], [10.19, 5.07, 5.43], [10.19, 7.35, 6.72], [12.45, 6.2, 7.42], [12.46, 8.48, 8.73], [10.19, 7.32, 9.37], [10.19, 5.04, 10.55], [12.46, 8.46, 11.38], [12.44, 6.21, 12.74], [10.19, 5.0, 12.96], [10.19, 5.0, 15.24], [12.44, 6.21, 15.46], [12.46, 8.46, 16.82], [10.19, 5.04, 17.65], [10.19, 7.32, 18.83], [12.46, 8.48, 19.47], [12.45, 6.2, 20.78], [10.19, 7.35, 21.48], [10.19, 5.07, 22.77], [12.45, 6.22, 23.44], [12.45, 8.47, 24.63], [10.19, 5.08, 25.44], [1.13, 0.95, 14.1]], "top_of_the_easiest_route_A": [[1.13, 0.52, 0.0], [5.66, 0.52, 0.0], [5.66, 5.03, 0.0], [10.19, 5.03, 0.0], [3.4, 4.01, 1.13], [1.13, 2.73, 1.34], [1.13, 2.73, 26.86], [3.4, 4.01, 27.07], [7.92, 4.01, 1.13], [5.66, 2.73, 1.34], [5.66, 2.73, 26.86], [7.92, 4.01, 27.07], [7.92, 8.53, 1.13], [5.66, 7.25, 1.34], [5.66, 7.25, 26.86], [7.92, 8.53, 27.07], [12.45, 8.53, 1.13], [10.19, 7.25, 1.34], [10.19, 7.25, 26.86], [12.45, 8.53, 27.07], [3.39, 1.7, 2.2], [1.12, 2.85, 4.1], [3.38, 3.99, 6.1], [1.11, 0.61, 8.05], [3.36, 1.76, 10.03], [0.98, 2.99, 11.78], [3.42, 3.9, 14.1], [1.14, 2.78, 16.27], [3.42, 1.61, 18.17], [1.15, 0.5, 20.16], [3.41, 3.9, 22.1], [1.14, 2.79, 24.1], [3.4, 1.68, 25.99], [7.92, 1.7, 2.2], [5.65, 2.85, 4.1], [7.91, 3.99, 6.09], [5.64, 0.62, 8.05], [7.89, 1.75, 10.0], [5.69, 2.95, 11.87], [7.94, 3.94, 14.09], [5.67, 2.69, 16.2], [7.94, 1.62, 18.18], [5.67, 0.5, 20.17], [7.94, 3.9, 22.1], [5.67, 2.79, 24.1], [7.93, 1.68, 25.99], [7.92, 6.22, 2.2], [5.65, 7.37, 4.1], [7.91, 8.52, 6.1], [5.64, 5.14, 8.02], [7.9, 6.3, 10.02], [5.68, 7.4, 11.97], [8.15, 8.34, 14.2], [5.69, 7.17, 16.35], [7.95, 6.12, 18.2], [5.68, 5.01, 20.18], [7.94, 8.42, 22.1], [5.67, 7.31, 24.1], [7.93, 6.2, 25.99], [12.45, 6.22, 2.2], [10.18, 7.37, 4.1], [12.44, 8.51, 6.1], [10.17, 5.14, 8.01], [12.46, 6.27, 10.02], [10.2, 7.33, 11.92], [12.49, 8.38, 14.13], [10.22, 7.23, 16.31], [12.48, 6.12, 18.19], [10.21, 5.01, 20.18], [12.47, 8.42, 22.1], [10.2, 7.31, 24.1], [12.46, 6.2, 25.99], [1.13, 0.57, 2.76], [3.39, 3.98, 3.56], [3.39, 1.73, 4.76], [1.12, 0.59, 5.44], [1.12, 2.87, 6.71], [3.38, 1.73, 7.44], [3.38, 4.02, 8.72], [1.1, 2.86, 9.31], [1.06, 0.63, 10.71], [3.36, 3.94, 11.39], [4.74, 1.7, 13.68], [1.22, -0.64, 14.32], [3.21, 1.56, 15.59], [3.42, 3.87, 16.83], [1.14, 0.49, 17.47], [1.14, 2.72, 18.81], [3.41, 3.89, 19.49], [3.41, 1.62, 20.79], [1.14, 2.78, 21.48], [1.14, 0.51, 22.76], [3.41, 1.66, 23.44], [3.4, 3.93, 24.64], [1.14, 0.54, 25.44], [5.65, 0.58, 2.76], [7.92, 3.98, 3.56], [7.91, 1.73, 4.76], [5.65, 0.59, 5.45], [5.64, 2.88, 6.73], [7.91, 1.73, 7.42], [7.9, 4.03, 8.7], [5.62, 2.86, 9.36], [5.65, 0.65, 10.77], [7.84, 4.04, 11.32], [7.94, 1.73, 12.73], [5.9, 0.28, 15.04], [8.05, 1.65, 15.37], [7.93, 3.85, 16.81], [5.69, 0.47, 17.56], [5.68, 2.72, 18.8], [7.94, 3.88, 19.49], [7.94, 1.62, 20.78], [5.67, 2.78, 21.48], [5.67, 0.51, 22.77], [7.93, 1.66, 23.44], [7.93, 3.93, 24.64], [5.67, 0.54, 25.45], [5.65, 5.09, 2.76], [7.92, 8.5, 3.57], [7.91, 6.25, 4.76], [5.65, 5.11, 5.43], [5.65, 7.4, 6.73], [7.91, 6.26, 7.42], [7.91, 8.55, 8.75], [5.65, 7.42, 9.4], [5.63, 5.16, 10.56], [8.03, 8.56, 11.47], [7.98, 6.28, 12.74], [5.7, 5.09, 12.97], [5.7, 4.92, 15.21], [7.99, 6.15, 15.48], [7.96, 8.36, 16.86], [5.68, 4.98, 17.63], [5.68, 7.27, 18.86], [7.94, 8.41, 19.49], [7.94, 6.14, 20.79], [5.67, 7.3, 21.48], [5.67, 5.03, 22.77], [7.93, 6.18, 23.45], [7.93, 8.45, 24.64], [5.67, 5.06, 25.45], [10.18, 5.09, 2.76], [12.44, 8.5, 3.57], [12.44, 6.25, 4.76], [10.18, 5.11, 5.42], [10.17, 7.4, 6.73], [12.44, 6.26, 7.42], [12.43, 8.54, 8.75], [10.18, 7.42, 9.4], [10.18, 5.19, 10.55], [12.41, 8.54, 11.48], [12.45, 6.27, 12.73], [10.2, 5.07, 12.96], [10.21, 4.94, 15.21], [12.46, 6.18, 15.45], [12.51, 8.39, 16.82], [10.21, 4.97, 17.64], [10.22, 7.26, 18.83], [12.47, 8.42, 19.48], [12.47, 6.14, 20.79], [10.2, 7.3, 21.48], [10.2, 5.03, 22.78], [12.46, 6.18, 23.44], [12.46, 8.45, 24.64], [10.19, 5.06, 25.45], [2.21, 1.26, 13.04]]}, "run_times": ["search for forms and paths on the learned potential PET-MAD, 5 runs (167 atoms): 19 to 1,567 s each on 16 vCPUs (AMD EPYC, AMD EPYC 9755, Intel Xeon, Intel Xeon 6975P-C).", "force constants on the learned potential PET-MAD, from which DFT's optimiser starts, 20 runs (167 atoms): 54 to 417 s each on 8 vCPUs (AMD EPYC, AMD EPYC 9755, Intel Xeon).", "r²SCAN relaxations of forms, paths and saddles in the DFT code, 25 runs (167 atoms): 10 to 229 s each on one H100.", "search for forms and paths on the learned potential PET-MAD, 29 runs (80 to 167 atoms): 2 to 713 s each on 8 vCPUs (AMD EPYC, AMD EPYC 9755, Intel Xeon).", "r²SCAN single point, with a search for lower electronic states, in the DFT code, 8 runs (167 atoms): 41 to 64 s each on one H100.", "PBEsol stresses of the perfect crystal, for its lattice, in the DFT code (3 atoms): 20 s on 16 vCPUs (AMD EPYC).", "PBEsol single point, with a search for lower electronic states, in the DFT code, 4 runs (167 atoms): 20 to 31 s each on one H100.", "RPBE stresses of the perfect crystal, for its lattice, in the DFT code (3 atoms): 19 s on 16 vCPUs (AMD EPYC).", "RPBE single point, with a search for lower electronic states, in the DFT code, 4 runs (167 atoms): 19 to 21 s each on one H100.", "r²SCAN single point, with a search for lower electronic states, in the DFT code (168 atoms): 41 s on one H200.", "PBEsol single point, with a search for lower electronic states, in the DFT code (168 atoms): 19 s on one H200.", "RPBE single point, with a search for lower electronic states, in the DFT code (168 atoms): 21 s on one H200.", "r²SCAN relaxations of forms, paths and saddles in the DFT code, 3 runs (80 atoms): 226 to 417 s each on 8 vCPUs (AMD EPYC 9755).", "r²SCAN single point, with a search for lower electronic states, in the DFT code, 5 runs (80 to 81 atoms): 231 to 442 s each on 8 vCPUs (AMD EPYC, AMD EPYC 9755).", "PBEsol single point, with a search for lower electronic states, in the DFT code, 3 runs (80 to 81 atoms): 78 to 134 s each on 8 vCPUs (AMD EPYC, AMD EPYC 9755).", "RPBE single point, with a search for lower electronic states, in the DFT code, 3 runs (80 to 81 atoms): 99 to 144 s each on 8 vCPUs (AMD EPYC, AMD EPYC 9755)."]}